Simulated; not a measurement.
{"material": "Pm-3m BaMoO₃(100) on P3₁21 Te(10-10)", "family": "metals on semiconductors and insulators", "design": {"substrate": "Te", "film": "BaMoO3", "fit": 1}, "method": "One abrupt interface between two stoichiometric slabs in vacuum, at 0 K, with the film strained to the substrate. Indices are on the axes of each space group's standard setting. Each crystal was relaxed beforehand in r²SCAN+rVV10 in VASP. The learned potential PET-MAD ranked its faces and endings, and with D3 chose the arrangement, and but for magnetic metals and some other magnets set the film's thinning and inner displacements and each slab's far face, which DFT holds as they are. r²SCAN+rVV10 in our DFT code (PAW, 480 eV, dipole correction) relaxed up to 6 Å on each side of the interface, and the same atoms of each slab alone, for up to three pairs of endings. The values are those of the pair with the highest work of separation less the cost of its two cuts, which is the potential's less what the bare slabs gain in DFT. Band edges are those of the unstrained bulk crystals in HSE06, plus any spin–orbit shift from r²SCAN in VASP, lined up by the atoms' potentials in each slab's middle, and followed to the interface along any field there.", "check_against_measurements": {"summary": "The barriers were compared with published measurements on 249 pairs, whatever face was measured and with a pair's two barriers related by its measured gap, and were 0.45 eV off for electrons and 0.53 for holes (root mean square), with the largest misses on wide gaps. Their differences between two substrates under one metal beat predicting none, though for electrons only narrowly without the gaps of over 5 eV, but those between two metals on one substrate didn't: they were 0.44 eV off against 0.38, though 70% of those measured at 0.2 eV or more had the right sign. The works were compared with those of 62 pairs, mostly from liquid drops on ceramics or glass and then raised by 28% (the median by which the solid metals' calculated surface energies exceed their liquids' measured surface tensions), and were 0.76 J/m² too high on average, most of all on nitrides, SiC and diamond, and their differences were worse than predicting none (1.04 against 0.54 J/m²). The dipole is unchecked. Where two metals' barriers were calculated to differ by 0.65 eV or more, the measured difference was typically a third of that, so a ranking of metals is the calculation's, and may not hold in real contacts. The 25 electron barriers that were calculated at 0.6 eV or less, with 1.5 eV or more for holes, were 0.5 eV too low on average. About a fifth of the library was added after this comparison: most of its magnets, ordered alloys and semimetals, every crystal of over 24 atoms, and those with Pr, Nd or a noble gas. Eleven electron barriers with those metals, seven of them Cr's, were then 0.77 eV off, or 0.43 without Cr on BN, which was 2.2 eV too low. Three more were stopped unfinished.", "properties": {"electron barrier": {"bar": "missed, with an error in a change of substrate of 0.63 eV, against a bar of 0.40 and 1.31 for predicting no change", "least_change_taken_as_resolved": "0.65 eV"}, "hole barrier": {"bar": "missed, with an error in a change of substrate of 0.80 eV, against a bar of 0.40 and 1.71 for predicting no change", "least_change_taken_as_resolved": "0.8 eV"}}, "failed": {"a barrier's change between two metals on one substrate": "an error of 0.44 eV, against a bar of 0.40 and 0.38 for predicting no change", "work of separation": "an error in a change of 1.04 J/m², against a bar of 0.45 and 0.54 for predicting no change"}}, "known_limit": "Against measurements of liquid metals on crystals with a gap, this method's works of separation did worse than predicting no change. They are those of ideal, clean faces, and can be many times the measured ones, above all on diamond, SiC and nitrides.", "warnings": ["Nothing tests how far the two crystals would react in time, or whether this interface could be grown. Other faces, endings or oxygen contents can give very different values."], "caution": "Some of these results are doubtful; see the notes after them.", "substrate": {"formula": "Te", "space_group": "P3_121", "lattice_lengths_A": [4.467, 4.467, 5.95], "face": "(10-10)", "cells_in_the_ending": 1, "outer_planes_before_relaxing": "Te, Te at 1.0 Å, Te at 2.1 Å", "hse06_gap_eV": 0.41, "r2scan_rvv10_gap_without_spin_orbit_coupling_eV": 0.34, "spin_orbit_coupling_included": true, "bare_ionisation_energy_eV": 4.7, "bare_electron_affinity_eV": 4.29}, "film": {"formula": "BaMoO3", "space_group": "Pm-3m", "lattice_lengths_A": [4.03, 4.03, 4.03], "face": "(100)", "cells_in_the_ending": 1, "outer_planes_before_relaxing": "MoO₂, BaO at 2.0 Å", "on_the_relaxed_bare_face": "each element's outermost atom lies at a depth of 0.0 Å for O, 0.1 Å for Mo and 2.0 Å for Ba", "note": "The lattice lengths are the unstrained crystal's, and the bare levels the strained film's.", "bare_work_function_eV": 3.2}, "fit": "10 cells of BaMoO₃(100) on 6 of Te(10-10), with [012] along [1-210], in 159.5 Å² and 258 atoms; the film is strained by −0.9% and −0.9% in the plane and +0.9% along its normal", "values": {"electron_barrier_eV": 0.2, "hole_barrier_eV": 0.21, "work_of_separation_J_per_m2": 1.07, "shortest_distance_across_A": 2.68, "interface_dipole_eV": -1.3}, "standard_errors": {}, "definitions": {"electron_barrier_eV": "The substrate's conduction edge less the Fermi level.", "hole_barrier_eV": "The Fermi level less the substrate's valence edge.", "work_of_separation_J_per_m2": "The energy to part the interface into two relaxed slabs, with the film still strained.", "shortest_distance_across_A": "The shortest distance between an atom of the substrate and one of the film.", "interface_dipole_eV": "How far joining raises the film's levels against the substrate's, from where a common vacuum level puts them."}, "search": ["the learned potential PET-MAD, with D3's dispersion, relaxed 32 placings of 2 pairs of endings, and has a work of separation of 1.14 J/m² for this one", "Te ends, before relaxing and in one cell of its face, in Te, Te at 1.0 Å, Te at 2.1 Å", "BaMoO₃ ends, before relaxing and in one cell of its face, in MoO₂, BaO at 2.0 Å"], "other_endings": ["in the same DFT with BaMoO₃ ending in BaO, MoO₂ at 2.0 Å, which ranks 0.16 J/m² behind: electron barrier −0.02 eV, hole barrier 0.43 eV, dipole −2.60 eV and work of separation 0.90 J/m², with a bare work function of 1.67 eV for BaMoO₃ and O–Te nearest across (its joined cell's furthest atom, of Te, moved 2.06 Å; less sure, for charge in r²SCAN's own bands, a negative barrier and a rearranged joined cell)"], "bonding": "shortest distance across 2.68 Å (Mo–Te, the film's atom first); contacts within 1.17 times their covalent radii and 0.7 Å of both atoms' shortest: Mo–Te 6.3 per nm² at 2.68–2.89 Å", "structure": {"cell_A": [[8.933, 0.0, 0.0], [0.0, 17.851, 0.0], [0.0, 0.0, 48.0]], "symbols": "Te Te Te Te Te Te Te Te Te Te Te Te Te Te Te Te Te Te Te Te Te Te Te Te Te Te Te Te Te Te Te Te Te Te Te Te Te Te Te Te Te Te Te Te Te Te Te Te Te Te Te Te Te Te Te Te Te Te Te Te Te Te Te Te Te Te Te Te Te Te Te Te Te Te Te Te Te Te Te Te Te Te Te Te Te Te Te Te Te Te Te Te Te Te Te Te Te Te Te Te Te Te Te Te Te Te Te Te Ba O Mo O O Ba O Mo O O Ba O Mo O O Ba O Mo O O Ba O Mo O O Ba O Mo O O Ba O Mo O O Ba O Mo O O Ba O Mo O O Ba O Mo O O Ba O Mo O O Ba O Mo O O Ba O Mo O O Ba O Mo O O Ba O Mo O O Ba O Mo O O Ba O Mo O O Ba O Mo O O Ba O Mo O O Ba O Mo O O Ba O Mo O O Ba O Mo O O Ba O Mo O O Ba O Mo O O Ba O Mo O O Ba O Mo O O Ba O Mo O O Ba O Mo O O Ba O Mo O O Ba O Mo O O", "substrate_atoms": 108, "positions_from_the_learned_potential_A": [[2.75, 17.74, 6.96], [1.07, 1.9, 7.88], [2.82, 3.88, 8.99], [0.57, 17.84, 10.89], [3.28, 1.98, 11.9], [0.59, 3.97, 12.92], [2.83, 0.0, 14.74], [1.05, 1.98, 15.77], [2.83, 3.97, 16.79], [0.59, 0.0, 18.61], [3.28, 1.98, 19.63], [0.59, 3.97, 20.66], [2.83, 0.0, 22.48], [1.05, 1.98, 23.5], [2.83, 3.96, 24.5], [8.66, 0.98, 26.23], [2.27, 3.57, 28.2], [8.25, 4.41, 28.32], [2.75, 5.84, 6.96], [1.07, 7.85, 7.88], [2.82, 9.83, 8.99], [0.57, 5.94, 10.89], [3.28, 7.93, 11.9], [0.59, 9.92, 12.92], [2.83, 5.95, 14.74], [1.05, 7.93, 15.77], [2.83, 9.92, 16.79], [0.59, 5.95, 18.61], [3.28, 7.93, 19.63], [0.59, 9.92, 20.66], [2.83, 5.95, 22.48], [1.05, 7.93, 23.5], [2.7, 9.98, 24.57], [0.4, 6.0, 26.24], [3.83, 7.65, 28.16], [0.91, 9.24, 28.13], [2.75, 11.79, 6.96], [1.07, 13.8, 7.88], [2.82, 15.78, 8.99], [0.57, 11.89, 10.89], [3.28, 13.88, 11.9], [0.59, 15.87, 12.92], [2.83, 11.9, 14.74], [1.05, 13.88, 15.77], [2.83, 15.87, 16.79], [0.59, 11.9, 18.61], [3.28, 13.88, 19.63], [0.59, 15.87, 20.66], [2.83, 11.9, 22.48], [1.05, 13.88, 23.5], [2.71, 15.89, 24.52], [8.62, 11.88, 27.65], [2.29, 13.14, 28.16], [0.7, 17.14, 28.21], [7.22, 17.74, 6.96], [5.54, 1.9, 7.88], [7.28, 3.88, 8.99], [5.04, 17.84, 10.89], [7.75, 1.98, 11.9], [5.06, 3.97, 12.92], [7.29, 0.0, 14.74], [5.52, 1.98, 15.77], [7.29, 3.97, 16.79], [5.06, 0.0, 18.61], [7.75, 1.98, 19.63], [5.06, 3.97, 20.66], [7.29, 0.0, 22.48], [5.52, 1.98, 23.5], [7.26, 3.93, 24.53], [3.25, 0.62, 27.64], [6.0, 1.49, 28.12], [5.11, 4.24, 28.28], [7.22, 5.84, 6.96], [5.54, 7.85, 7.88], [7.28, 9.83, 8.99], [5.04, 5.94, 10.89], [7.75, 7.93, 11.9], [5.06, 9.92, 12.92], [7.29, 5.95, 14.74], [5.52, 7.93, 15.77], [7.29, 9.92, 16.79], [5.06, 5.95, 18.61], [7.75, 7.93, 19.63], [5.06, 9.92, 20.66], [7.29, 5.95, 22.48], [5.52, 7.93, 23.5], [7.23, 9.96, 24.54], [5.1, 6.02, 26.11], [7.53, 7.89, 27.21], [5.97, 10.49, 28.18], [7.22, 11.79, 6.96], [5.54, 13.8, 7.88], [7.28, 15.78, 8.99], [5.04, 11.89, 10.89], [7.75, 13.88, 11.9], [5.06, 15.87, 12.92], [7.29, 11.9, 14.74], [5.52, 13.88, 15.77], [7.29, 15.87, 16.79], [5.06, 11.9, 18.61], [7.75, 13.88, 19.63], [5.06, 15.87, 20.66], [7.29, 11.9, 22.48], [5.52, 13.88, 23.5], [7.16, 15.96, 24.56], [4.46, 12.28, 26.65], [7.55, 14.6, 28.21], [4.68, 16.02, 28.19], [5.16, 13.41, 40.97], [7.84, 14.3, 41.04], [7.84, 14.3, 39.01], [6.94, 12.51, 39.03], [6.05, 15.19, 39.03], [5.15, 13.41, 36.96], [7.84, 14.3, 36.96], [7.84, 14.29, 34.95], [6.94, 12.51, 34.97], [6.05, 15.19, 34.97], [5.15, 13.41, 32.86], [7.84, 14.27, 32.98], [7.82, 14.31, 30.89], [6.92, 12.52, 30.91], [6.04, 15.19, 31.03], [6.94, 16.98, 40.97], [0.69, 0.02, 41.04], [0.69, 0.02, 39.01], [8.73, 16.08, 39.03], [7.84, 0.91, 39.03], [6.94, 16.98, 36.96], [0.69, 0.02, 36.96], [0.69, 0.02, 34.95], [8.73, 16.08, 34.96], [7.84, 0.91, 34.96], [6.94, 16.97, 32.88], [0.7, 0.03, 32.96], [0.68, 0.01, 30.91], [8.72, 16.07, 31.01], [7.85, 0.89, 30.93], [1.58, 15.19, 40.97], [4.27, 16.08, 41.04], [4.26, 16.08, 39.01], [3.37, 14.3, 39.03], [2.48, 16.98, 39.03], [1.58, 15.19, 36.96], [4.26, 16.09, 36.96], [4.26, 16.09, 34.95], [3.37, 14.3, 34.96], [2.47, 16.98, 34.97], [1.58, 15.19, 32.85], [4.24, 16.1, 32.98], [4.27, 16.09, 30.89], [3.38, 14.32, 30.97], [2.49, 16.97, 30.92], [5.16, 4.48, 40.97], [7.84, 5.37, 41.04], [7.84, 5.37, 39.01], [6.94, 3.59, 39.03], [6.05, 6.27, 39.03], [5.15, 4.48, 36.96], [7.84, 5.38, 36.96], [7.84, 5.38, 34.94], [6.95, 3.59, 34.95], [6.05, 6.27, 34.96], [5.17, 4.49, 32.81], [7.82, 5.42, 32.94], [7.88, 5.4, 30.89], [6.96, 3.56, 30.95], [6.08, 6.27, 30.83], [8.73, 2.7, 40.97], [2.48, 3.59, 41.04], [2.48, 3.59, 39.01], [1.58, 1.8, 39.03], [0.69, 4.48, 39.03], [8.73, 2.7, 36.96], [2.48, 3.59, 36.96], [2.48, 3.59, 34.95], [1.59, 1.81, 34.97], [0.69, 4.49, 34.95], [8.73, 2.7, 32.86], [2.51, 3.57, 32.98], [2.47, 3.57, 30.91], [1.57, 1.78, 30.93], [0.72, 4.49, 31.05], [3.37, 0.91, 40.97], [6.05, 1.8, 41.04], [6.05, 1.8, 39.01], [5.16, 0.02, 39.03], [4.26, 2.7, 39.03], [3.37, 0.91, 36.96], [6.05, 1.81, 36.96], [6.05, 1.81, 34.95], [5.16, 0.02, 34.97], [4.27, 2.7, 34.97], [3.37, 0.91, 32.85], [6.06, 1.8, 32.95], [6.07, 1.77, 30.89], [5.16, 0.01, 30.98], [4.26, 2.67, 30.93], [6.94, 8.05, 40.97], [0.69, 8.94, 41.04], [0.69, 8.94, 39.01], [8.73, 7.16, 39.03], [7.84, 9.84, 39.03], [6.94, 8.05, 36.96], [0.69, 8.95, 36.96], [0.69, 8.95, 34.94], [8.73, 7.16, 34.96], [7.83, 9.84, 34.96], [6.94, 8.06, 32.81], [0.68, 8.94, 32.95], [0.69, 8.97, 30.86], [8.74, 7.16, 30.85], [7.84, 9.84, 30.91], [1.58, 6.27, 40.97], [4.27, 7.16, 41.04], [4.26, 7.16, 39.01], [3.37, 5.37, 39.03], [2.48, 8.05, 39.03], [1.58, 6.27, 36.96], [4.26, 7.16, 36.96], [4.27, 7.16, 34.94], [3.38, 5.38, 34.95], [2.48, 8.06, 34.95], [1.61, 6.29, 32.83], [4.29, 7.15, 32.93], [4.28, 7.15, 30.82], [3.39, 5.38, 30.93], [2.46, 8.08, 30.93], [8.73, 11.62, 40.97], [2.48, 12.51, 41.04], [2.48, 12.51, 39.01], [1.58, 10.73, 39.03], [0.69, 13.41, 39.03], [8.73, 11.62, 36.96], [2.48, 12.52, 36.96], [2.47, 12.51, 34.95], [1.58, 10.73, 34.95], [0.69, 13.4, 34.97], [8.72, 11.62, 32.83], [2.47, 12.51, 32.94], [2.48, 12.53, 30.89], [1.58, 10.77, 30.91], [0.67, 13.43, 30.92], [3.37, 9.84, 40.97], [6.05, 10.73, 41.04], [6.05, 10.73, 39.01], [5.16, 8.94, 39.03], [4.26, 11.62, 39.03], [3.37, 9.84, 36.96], [6.05, 10.73, 36.96], [6.05, 10.73, 34.95], [5.16, 8.94, 34.95], [4.26, 11.62, 34.96], [3.36, 9.83, 32.83], [6.05, 10.74, 32.95], [6.01, 10.75, 30.89], [5.16, 8.94, 30.94], [4.24, 11.65, 30.9]], "relaxed_positions_A": [[2.75, 17.74, 6.96], [1.07, 1.9, 7.88], [2.82, 3.88, 8.99], [0.57, 17.84, 10.89], [3.28, 1.98, 11.9], [0.59, 3.97, 12.92], [2.83, 0.0, 14.74], [1.05, 1.98, 15.77], [2.83, 3.97, 16.79], [0.59, 0.0, 18.61], [3.28, 1.98, 19.63], [0.59, 3.97, 20.66], [2.83, 0.0, 22.48], [1.05, 1.98, 23.5], [2.85, 3.96, 24.49], [9.06, 0.72, 26.15], [2.54, 3.8, 28.23], [8.4, 4.21, 28.31], [2.75, 5.84, 6.96], [1.07, 7.85, 7.88], [2.82, 9.83, 8.99], [0.57, 5.94, 10.89], [3.28, 7.93, 11.9], [0.59, 9.92, 12.92], [2.83, 5.95, 14.74], [1.05, 7.93, 15.77], [2.83, 9.92, 16.79], [0.59, 5.95, 18.61], [3.28, 7.93, 19.63], [0.59, 9.92, 20.66], [2.83, 5.95, 22.48], [1.05, 7.93, 23.5], [2.73, 9.98, 24.55], [0.35, 5.94, 26.25], [3.62, 7.29, 28.25], [0.93, 9.29, 28.12], [2.75, 11.79, 6.96], [1.07, 13.8, 7.88], [2.82, 15.78, 8.99], [0.57, 11.89, 10.89], [3.28, 13.88, 11.9], [0.59, 15.87, 12.92], [2.83, 11.9, 14.74], [1.05, 13.88, 15.77], [2.83, 15.87, 16.79], [0.59, 11.9, 18.61], [3.28, 13.88, 19.63], [0.59, 15.87, 20.66], [2.83, 11.9, 22.48], [1.05, 13.88, 23.5], [2.77, 15.88, 24.49], [8.6, 11.77, 27.72], [2.24, 13.07, 28.19], [0.71, 16.9, 28.34], [7.22, 17.74, 6.96], [5.54, 1.9, 7.88], [7.28, 3.88, 8.99], [5.04, 17.84, 10.89], [7.75, 1.98, 11.9], [5.06, 3.97, 12.92], [7.29, 0.0, 14.74], [5.52, 1.98, 15.77], [7.29, 3.97, 16.79], [5.06, 0.0, 18.61], [7.75, 1.98, 19.63], [5.06, 3.97, 20.66], [7.29, 0.0, 22.48], [5.52, 1.98, 23.5], [7.24, 3.98, 24.52], [2.87, 1.15, 27.19], [5.79, 1.17, 28.15], [5.47, 4.13, 28.26], [7.22, 5.84, 6.96], [5.54, 7.85, 7.88], [7.28, 9.83, 8.99], [5.04, 5.94, 10.89], [7.75, 7.93, 11.9], [5.06, 9.92, 12.92], [7.29, 5.95, 14.74], [5.52, 7.93, 15.77], [7.29, 9.92, 16.79], [5.06, 5.95, 18.61], [7.75, 7.93, 19.63], [5.06, 9.92, 20.66], [7.29, 5.95, 22.48], [5.52, 7.93, 23.5], [7.26, 9.93, 24.52], [5.17, 6.02, 26.22], [7.53, 7.84, 27.22], [5.86, 10.44, 28.19], [7.22, 11.79, 6.96], [5.54, 13.8, 7.88], [7.28, 15.78, 8.99], [5.04, 11.89, 10.89], [7.75, 13.88, 11.9], [5.06, 15.87, 12.92], [7.29, 11.9, 14.74], [5.52, 13.88, 15.77], [7.29, 15.87, 16.79], [5.06, 11.9, 18.61], [7.75, 13.88, 19.63], [5.06, 15.87, 20.66], [7.29, 11.9, 22.48], [5.52, 13.88, 23.5], [7.21, 15.93, 24.53], [4.54, 12.4, 26.75], [7.51, 14.85, 28.29], [4.78, 16.13, 28.29], [5.16, 13.38, 40.99], [7.84, 14.27, 41.06], [7.84, 14.27, 39.03], [6.95, 12.49, 39.05], [6.06, 15.16, 39.05], [5.16, 13.38, 36.99], [7.84, 14.28, 36.98], [7.84, 14.26, 34.99], [6.94, 12.48, 35.01], [6.05, 15.16, 35.0], [5.15, 13.37, 32.89], [7.84, 14.22, 33.04], [7.8, 14.29, 30.94], [6.91, 12.49, 30.91], [6.05, 15.16, 31.08], [6.95, 16.95, 40.99], [0.7, -0.01, 41.06], [0.7, -0.01, 39.03], [8.74, 16.06, 39.05], [7.84, 0.88, 39.05], [6.95, 16.95, 36.99], [0.7, -0.01, 36.98], [0.7, -0.0, 34.99], [8.74, 16.06, 35.0], [7.84, 0.89, 35.0], [6.94, 16.96, 32.91], [0.7, 0.03, 33.02], [0.68, -0.01, 30.94], [8.71, 16.05, 31.1], [7.84, 0.86, 30.93], [1.59, 15.17, 40.99], [4.27, 16.06, 41.06], [4.27, 16.06, 39.03], [3.38, 14.27, 39.05], [2.48, 16.95, 39.05], [1.59, 15.16, 36.99], [4.27, 16.06, 36.98], [4.26, 16.06, 34.99], [3.37, 14.27, 35.01], [2.48, 16.95, 35.01], [1.59, 15.16, 32.87], [4.23, 16.05, 33.05], [4.29, 16.05, 30.92], [3.38, 14.28, 30.98], [2.48, 16.95, 30.98], [5.16, 4.46, 40.99], [7.84, 5.34, 41.06], [7.84, 5.35, 39.03], [6.95, 3.56, 39.05], [6.06, 6.24, 39.05], [5.16, 4.45, 36.99], [7.84, 5.35, 36.98], [7.85, 5.35, 34.97], [6.96, 3.57, 34.99], [6.06, 6.24, 34.99], [5.19, 4.46, 32.83], [7.84, 5.38, 32.98], [7.89, 5.35, 30.91], [6.98, 3.54, 30.96], [6.11, 6.24, 30.86], [8.74, 2.67, 40.99], [2.48, 3.56, 41.06], [2.48, 3.56, 39.03], [1.59, 1.78, 39.05], [0.7, 4.45, 39.05], [8.73, 2.67, 36.99], [2.48, 3.56, 36.98], [2.49, 3.57, 34.98], [1.59, 1.78, 35.01], [0.7, 4.46, 34.98], [8.73, 2.66, 32.86], [2.5, 3.54, 33.02], [2.5, 3.53, 30.96], [1.57, 1.76, 30.92], [0.75, 4.45, 31.06], [3.38, 0.89, 40.99], [6.06, 1.77, 41.06], [6.06, 1.78, 39.03], [5.16, -0.01, 39.05], [4.27, 2.67, 39.05], [3.37, 0.88, 36.99], [6.06, 1.78, 36.98], [6.05, 1.78, 34.98], [5.16, -0.0, 35.0], [4.27, 2.68, 35.0], [3.37, 0.87, 32.87], [6.07, 1.79, 33.01], [6.05, 1.72, 30.9], [5.16, -0.03, 31.05], [4.26, 2.64, 30.96], [6.95, 8.03, 40.99], [0.7, 8.91, 41.06], [0.7, 8.92, 39.03], [8.74, 7.13, 39.05], [7.84, 9.81, 39.05], [6.95, 8.02, 36.99], [0.7, 8.92, 36.98], [0.69, 8.92, 34.97], [8.74, 7.14, 34.99], [7.84, 9.81, 34.99], [6.95, 8.03, 32.82], [0.68, 8.91, 33.0], [0.69, 8.94, 30.88], [8.76, 7.13, 30.86], [7.85, 9.81, 30.91], [1.59, 6.24, 40.99], [4.27, 7.13, 41.06], [4.27, 7.13, 39.03], [3.38, 5.35, 39.05], [2.48, 8.02, 39.05], [1.59, 6.24, 36.99], [4.27, 7.13, 36.98], [4.28, 7.13, 34.97], [3.38, 5.35, 34.99], [2.49, 8.03, 34.98], [1.61, 6.26, 32.84], [4.3, 7.13, 33.0], [4.3, 7.12, 30.87], [3.42, 5.35, 31.01], [2.46, 8.05, 30.95], [8.74, 11.6, 40.99], [2.48, 12.49, 41.06], [2.48, 12.49, 39.03], [1.59, 10.7, 39.05], [0.7, 13.38, 39.05], [8.73, 11.59, 36.99], [2.48, 12.49, 36.98], [2.47, 12.49, 34.98], [1.58, 10.7, 34.99], [0.69, 13.38, 35.0], [8.72, 11.59, 32.83], [2.47, 12.49, 33.0], [2.48, 12.5, 30.92], [1.59, 10.73, 30.95], [0.67, 13.4, 30.96], [3.38, 9.81, 40.99], [6.06, 10.7, 41.06], [6.06, 10.7, 39.03], [5.16, 8.92, 39.05], [4.27, 11.59, 39.05], [3.37, 9.81, 36.99], [6.06, 10.7, 36.98], [6.05, 10.7, 34.98], [5.16, 8.92, 34.99], [4.26, 11.59, 34.99], [3.37, 9.8, 32.84], [6.06, 10.7, 33.0], [6.02, 10.74, 30.9], [5.15, 8.9, 30.96], [4.24, 11.62, 30.93]], "largest_force_eV_per_A": 0.055}, "notes_on_the_results": {"warnings": ["The joined cell has rearranged, moving an atom of Te in Te by 2.6 Å, and another search could end elsewhere."]}, "run_times": ["structure search with the learned potential PET-MAD and D3 (258 atoms): 1,144 s on 16 vCPUs (AMD EPYC).", "r²SCAN+rVV10 potentials and edges of a bulk crystal in our DFT code (3 atoms): 4 s on 16 vCPUs (AMD EPYC).", "HSE06 band edges of a bulk crystal in our DFT code (3 atoms): 7 s on 16 vCPUs (AMD EPYC).", "r²SCAN+rVV10 relaxation of a slab in our DFT code, 2 runs (258 atoms): 4,540 to 5,557 s each on 60 vCPUs (AMD EPYC, Intel Xeon).", "r²SCAN+rVV10 single point of a slab in our DFT code (258 atoms): 6,213 s on 60 vCPUs (Intel Xeon).", "r²SCAN+rVV10 relaxation of a slab in our DFT code, 3 runs (108 to 258 atoms): 219 to 3,869 s each on 16 vCPUs (AMD EPYC).", "r²SCAN+rVV10 single point of a slab in our DFT code (108 atoms): 235 s on 16 vCPUs (AMD EPYC).", "r²SCAN+rVV10 relaxation of a slab in our DFT code, 2 runs (150 atoms): 763 to 918 s each on 16 vCPUs (AMD EPYC, Intel Xeon).", "r²SCAN+rVV10 single point of a slab in our DFT code, 2 runs (150 atoms): 361 to 1,022 s each on 16 vCPUs (AMD EPYC).", "r²SCAN+rVV10 single point of a slab in our DFT code (258 atoms): 576 s on 60 vCPUs (Intel Xeon)."]}